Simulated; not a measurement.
{"series": "Guests in CoSi₂, between the sites", "what_changes": "the guest", "about": "These values are gathered from the members' own records, and the series may have further members that aren't given here. A pair of members is compared in the methods that have both. The methods disagree on it if two put it in opposite orders, each by more than any stated margin, and it's otherwise too close to tell if one is within that margin. Signs are counted likewise. A percentage is null where the mean size is within the margin. Agreement between methods doesn't show that they're right.", "quantities": [{"quantity": "the solution energy from the guest's element, in eV", "methods_and_checks": ["Calculated in the DFT code at 0 K, at r²SCAN's structures, which began from a learned potential's search. The other methods are single points. These solution energies haven't been checked against measurements."], "members": [{"member": "Li", "r²SCAN": -0.16, "PBEsol": -0.24, "RPBE": -0.13, "optB86b-vdW": -0.18}, {"member": "Be", "r²SCAN": 0.66, "PBEsol": 0.54, "RPBE": 0.65, "optB86b-vdW": 0.72}, {"member": "Na", "r²SCAN": 3.03, "PBEsol": 2.99, "RPBE": 3.08, "optB86b-vdW": 2.85}, {"member": "Mg", "r²SCAN": 1.4, "PBEsol": 1.39, "RPBE": 1.41, "optB86b-vdW": 1.37}, {"member": "Al", "r²SCAN": 0.95, "PBEsol": 0.97, "RPBE": 1.03, "optB86b-vdW": 1.12}, {"member": "Ti", "r²SCAN": -1.18, "PBEsol": -1.19, "RPBE": -1.05, "optB86b-vdW": -1.08}, {"member": "V", "r²SCAN": -0.94, "PBEsol": -0.96, "RPBE": -0.81, "optB86b-vdW": -0.79}, {"member": "Cr", "r²SCAN": -0.52, "PBEsol": -0.57, "RPBE": -0.45, "optB86b-vdW": -0.39}, {"member": "Mn", "r²SCAN": -0.66, "PBEsol": -0.75, "RPBE": -0.61, "optB86b-vdW": -0.57}, {"member": "Fe", "r²SCAN": -0.3, "PBEsol": -0.98, "RPBE": -0.59, "optB86b-vdW": -0.7}, {"member": "Ni", "note": "In its lowest form the guest has taken a host atom's site, and pushed that atom out.", "r²SCAN": -0.85, "PBEsol": -0.94, "RPBE": -0.67, "optB86b-vdW": -0.68}, {"member": "Cu", "note": "In its lowest form the guest has taken a host atom's site, and pushed that atom out.", "r²SCAN": 0.54, "PBEsol": 0.47, "RPBE": 0.71, "optB86b-vdW": 0.73}, {"member": "Zn", "note": "In its lowest form the guest has taken a host atom's site, and pushed that atom out.", "r²SCAN": 1.52, "PBEsol": 1.43, "RPBE": 1.6, "optB86b-vdW": 1.63}, {"member": "Ga", "note": "In its lowest form the guest has taken a host atom's site, and pushed that atom out. Its own record lists a doubt.", "r²SCAN": 1.7, "PBEsol": 1.58, "RPBE": 1.73, "optB86b-vdW": 1.78}, {"member": "Ge", "note": "In its lowest form the guest has taken a host atom's site, and pushed that atom out. Its own record lists a doubt.", "r²SCAN": 2.05, "PBEsol": 1.8, "RPBE": 1.97, "optB86b-vdW": 2.03}, {"member": "Nb", "r²SCAN": 0.21, "PBEsol": 0.17, "RPBE": 0.12, "optB86b-vdW": 0.26}, {"member": "Mo", "r²SCAN": 0.33, "PBEsol": 0.17, "RPBE": 0.22, "optB86b-vdW": 0.33}, {"member": "Ru", "r²SCAN": -0.45, "PBEsol": -0.55, "RPBE": -0.41, "optB86b-vdW": -0.31}, {"member": "Rh", "note": "In its lowest form the guest has taken a host atom's site, and pushed that atom out.", "r²SCAN": -0.81, "PBEsol": -0.81, "RPBE": -0.68, "optB86b-vdW": -0.58}, {"member": "Pd", "note": "In its lowest form the guest has taken a host atom's site, and pushed that atom out.", "r²SCAN": -0.1, "PBEsol": -0.23, "RPBE": -0.01, "optB86b-vdW": 0.05}, {"member": "Ag", "note": "In its lowest form the guest has taken a host atom's site, and pushed that atom out.", "r²SCAN": 2.28, "PBEsol": 1.99, "RPBE": 2.26, "optB86b-vdW": 2.27}, {"member": "Cd", "note": "In its lowest form the guest has taken a host atom's site, and pushed that atom out.", "r²SCAN": 3.34, "PBEsol": 3.1, "RPBE": 3.26, "optB86b-vdW": 3.27}, {"member": "In", "note": "In its lowest form the guest has taken a host atom's site, and pushed that atom out.", "r²SCAN": 3.38, "PBEsol": 3.17, "RPBE": 3.24, "optB86b-vdW": 3.29}, {"member": "Sn", "note": "In its lowest form the guest has taken a host atom's site, and pushed that atom out.", "r²SCAN": 3.19, "PBEsol": 2.99, "RPBE": 3.01, "optB86b-vdW": 3.14}, {"member": "Sb", "note": "In its lowest form the guest has taken a host atom's site, and pushed that atom out. Its own record lists a doubt.", "r²SCAN": 3.81, "PBEsol": 3.52, "RPBE": 3.56, "optB86b-vdW": 3.72}, {"member": "Ta", "r²SCAN": 0.23, "PBEsol": 0.26, "RPBE": 0.24, "optB86b-vdW": 0.36}, {"member": "W", "r²SCAN": 0.81, "PBEsol": 0.71, "RPBE": 0.75, "optB86b-vdW": 0.86}, {"member": "Re", "r²SCAN": 0.52, "PBEsol": 0.44, "RPBE": 0.52, "optB86b-vdW": 0.63}, {"member": "Os", "r²SCAN": 0.4, "PBEsol": 0.3, "RPBE": 0.41, "optB86b-vdW": 0.52}, {"member": "Ir", "note": "In its lowest form the guest has taken a host atom's site, and pushed that atom out.", "r²SCAN": -0.79, "PBEsol": -0.68, "RPBE": -0.65, "optB86b-vdW": -0.5}, {"member": "Pt", "note": "In its lowest form the guest has taken a host atom's site, and pushed that atom out.", "r²SCAN": -0.58, "PBEsol": -0.57, "RPBE": -0.46, "optB86b-vdW": -0.33}, {"member": "Au", "note": "In its lowest form the guest has taken a host atom's site, and pushed that atom out. Its own record lists a doubt.", "r²SCAN": 1.47, "PBEsol": 1.27, "RPBE": 1.45, "optB86b-vdW": 1.54}], "agreement": {"margin": 0.05, "PBEsol against r²SCAN": {"on_each_member's_sign": {"agree": 32, "disagree": 0}, "on_each_pair's_order": {"agree": 470, "disagree": 9, "too_close_to_tell": 17}, "mean_difference": -0.115, "mean_absolute_difference_as_percent_of_the_mean_size": 10.3, "mean_absolute_difference_in_changes_between_members_as_percent_of_their_mean_size": 8.5}, "RPBE against r²SCAN": {"on_each_member's_sign": {"agree": 31, "disagree": 0, "too_close_to_tell": 1}, "on_each_pair's_order": {"agree": 476, "disagree": 5, "too_close_to_tell": 15}, "mean_difference": 0.00688, "mean_absolute_difference_as_percent_of_the_mean_size": 7.4, "mean_absolute_difference_in_changes_between_members_as_percent_of_their_mean_size": 7.9}, "optB86b-vdW against r²SCAN": {"on_each_member's_sign": {"agree": 31, "disagree": 0, "too_close_to_tell": 1}, "on_each_pair's_order": {"agree": 477, "disagree": 8, "too_close_to_tell": 11}, "mean_difference": 0.0588, "mean_absolute_difference_as_percent_of_the_mean_size": 9.7, "mean_absolute_difference_in_changes_between_members_as_percent_of_their_mean_size": 8.9}}}, {"quantity": "the migration barrier as an interstitial, along the easiest direction, in eV", "methods_and_checks": ["Calculated in the DFT code at 0 K, at r²SCAN's structures, which began from a learned potential's search. The other methods are single points. Interstitials' barriers in compounds haven't been checked against measurements."], "members": [{"member": "Li", "r²SCAN": 2.59, "PBEsol": 2.6, "RPBE": 2.41, "optB86b-vdW": 2.53}, {"member": "Be", "r²SCAN": 2.45, "PBEsol": 2.35, "RPBE": 2.11, "optB86b-vdW": 2.16}, {"member": "Na", "r²SCAN": 2.39, "PBEsol": 2.4, "RPBE": 2.17, "optB86b-vdW": 2.29}, {"member": "Mg", "r²SCAN": 2.6, "PBEsol": 2.59, "RPBE": 2.36, "optB86b-vdW": 2.47}, {"member": "Al", "r²SCAN": 2.99, "PBEsol": 2.84, "RPBE": 2.61, "optB86b-vdW": 2.71}, {"member": "Ti", "r²SCAN": 3.24, "PBEsol": 3.11, "RPBE": 2.94, "optB86b-vdW": 3.06}, {"member": "V", "r²SCAN": 3.34, "PBEsol": 3.28, "RPBE": 3.07, "optB86b-vdW": 3.2}, {"member": "Cr", "r²SCAN": 3.22, "PBEsol": 3.23, "RPBE": 2.96, "optB86b-vdW": 3.11}, {"member": "Mn", "r²SCAN": 2.88, "PBEsol": 2.99, "RPBE": 2.69, "optB86b-vdW": 2.86}, {"member": "Fe", "r²SCAN": 2.8, "PBEsol": 3.07, "RPBE": 2.72, "optB86b-vdW": 2.91}, {"member": "Ni", "note": "In its lowest form the guest has taken a host atom's site, and pushed that atom out.", "r²SCAN": 3.0, "PBEsol": 2.9, "RPBE": 2.63, "optB86b-vdW": 2.74}, {"member": "Cu", "note": "In its lowest form the guest has taken a host atom's site, and pushed that atom out.", "r²SCAN": 3.07, "PBEsol": 2.99, "RPBE": 2.66, "optB86b-vdW": 2.79}, {"member": "Zn", "note": "In its lowest form the guest has taken a host atom's site, and pushed that atom out.", "r²SCAN": 2.86, "PBEsol": 2.79, "RPBE": 2.52, "optB86b-vdW": 2.61}, {"member": "Ga", "note": "In its lowest form the guest has taken a host atom's site, and pushed that atom out. Its own record lists a doubt.", "r²SCAN": 2.97, "PBEsol": 2.89, "RPBE": 2.64, "optB86b-vdW": 2.73}, {"member": "Ge", "note": "In its lowest form the guest has taken a host atom's site, and pushed that atom out. Its own record lists a doubt.", "r²SCAN": 3.06, "PBEsol": 2.84, "RPBE": 2.65, "optB86b-vdW": 2.72}, {"member": "Nb", "r²SCAN": 2.69, "PBEsol": 2.59, "RPBE": 2.52, "optB86b-vdW": 2.58}, {"member": "Mo", "r²SCAN": 2.86, "PBEsol": 2.83, "RPBE": 2.69, "optB86b-vdW": 2.78}, {"member": "Ru", "r²SCAN": 2.6, "PBEsol": 2.69, "RPBE": 2.44, "optB86b-vdW": 2.56}, {"member": "Rh", "note": "In its lowest form the guest has taken a host atom's site, and pushed that atom out.", "r²SCAN": 2.64, "PBEsol": 2.62, "RPBE": 2.39, "optB86b-vdW": 2.47}, {"member": "Pd", "note": "In its lowest form the guest has taken a host atom's site, and pushed that atom out. Its own record lists a doubt.", "r²SCAN": 2.89, "PBEsol": 2.86, "RPBE": 2.55, "optB86b-vdW": 2.66}, {"member": "Ag", "note": "In its lowest form the guest has taken a host atom's site, and pushed that atom out. Its own record lists a doubt.", "r²SCAN": 2.86, "PBEsol": 2.8, "RPBE": 2.55, "optB86b-vdW": 2.65}, {"member": "Cd", "note": "In its lowest form the guest has taken a host atom's site, and pushed that atom out.", "r²SCAN": 2.82, "PBEsol": 2.78, "RPBE": 2.46, "optB86b-vdW": 2.53}, {"member": "In", "note": "In its lowest form the guest has taken a host atom's site, and pushed that atom out.", "r²SCAN": 2.55, "PBEsol": 2.53, "RPBE": 2.27, "optB86b-vdW": 2.41}, {"member": "Sn", "note": "In its lowest form the guest has taken a host atom's site, and pushed that atom out.", "r²SCAN": 2.82, "PBEsol": 2.63, "RPBE": 2.48, "optB86b-vdW": 2.52}, {"member": "Sb", "note": "In its lowest form the guest has taken a host atom's site, and pushed that atom out. Its own record lists a doubt.", "r²SCAN": 2.38, "PBEsol": 2.21, "RPBE": 2.1, "optB86b-vdW": 2.11}, {"member": "Ta", "r²SCAN": 3.06, "PBEsol": 2.85, "RPBE": 2.8, "optB86b-vdW": 2.86}, {"member": "W", "r²SCAN": 3.15, "PBEsol": 3.04, "RPBE": 2.92, "optB86b-vdW": 2.99}, {"member": "Re", "r²SCAN": 2.99, "PBEsol": 2.99, "RPBE": 2.79, "optB86b-vdW": 2.87}, {"member": "Os", "r²SCAN": 2.67, "PBEsol": 2.75, "RPBE": 2.5, "optB86b-vdW": 2.59}, {"member": "Ir", "note": "In its lowest form the guest has taken a host atom's site, and pushed that atom out.", "r²SCAN": 3.04, "PBEsol": 2.99, "RPBE": 2.73, "optB86b-vdW": 2.84}, {"member": "Pt", "note": "In its lowest form the guest has taken a host atom's site, and pushed that atom out.", "r²SCAN": 3.17, "PBEsol": 3.13, "RPBE": 2.74, "optB86b-vdW": 2.84}, {"member": "Au", "note": "In its lowest form the guest has taken a host atom's site, and pushed that atom out. Its own record lists a doubt.", "r²SCAN": 3.16, "PBEsol": 3.11, "RPBE": 2.81, "optB86b-vdW": 2.92}], "agreement": {"margin": 0.05, "PBEsol against r²SCAN": {"on_each_member's_sign": {"agree": 32, "disagree": 0}, "on_each_pair's_order": {"agree": 378, "disagree": 24, "too_close_to_tell": 94}, "mean_difference": -0.0481, "mean_absolute_difference_as_percent_of_the_mean_size": 2.9, "mean_absolute_difference_in_changes_between_members_as_percent_of_their_mean_size": 35.8}, "RPBE against r²SCAN": {"on_each_member's_sign": {"agree": 32, "disagree": 0}, "on_each_pair's_order": {"agree": 387, "disagree": 17, "too_close_to_tell": 92}, "mean_difference": -0.279, "mean_absolute_difference_as_percent_of_the_mean_size": 9.7, "mean_absolute_difference_in_changes_between_members_as_percent_of_their_mean_size": 33.5}, "optB86b-vdW against r²SCAN": {"on_each_member's_sign": {"agree": 32, "disagree": 0}, "on_each_pair's_order": {"agree": 384, "disagree": 24, "too_close_to_tell": 88}, "mean_difference": -0.179, "mean_absolute_difference_as_percent_of_the_mean_size": 6.5, "mean_absolute_difference_in_changes_between_members_as_percent_of_their_mean_size": 39.3}}}]}